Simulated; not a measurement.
{"formula": "Y6MnSn2S14", "space_group": "P3", "property": "Bader charges", "method": {"name": "r²SCAN, with Bader's analysis of the density", "program": "our DFT code", "known_error": "In our tests on over 100 crystals, our DFT code's and VASP's mean charges of an element differed by 0.01 e in the median, and by about 0.3 e at most, in perchlorates, where our DFT code's match a calculation with all the electrons."}, "notes": ["Sites are numbered by element in the order of the structure's list, and are given only where an element's atoms differ by 0.05 e or more.", "A Bader charge is not an oxidation state: in a salt it's usually smaller, and in an alloy it also counts how the atoms share the space.", "Our own script averages the atoms' charges, and gives any maximum of the density on a bond between two like atoms of a non-metal or metalloid to those atoms.", "The values leave out spin–orbit coupling.", "The remaining notes are on the crystal's structure and ground state.", "r²SCAN can choose the wrong magnetic order, or give one to a crystal that really has none."], "caution": "The crystal's structure or ground state is in some doubt; see the notes after the results.", "structure": {"cell": {"a": 9.696, "c": 6.235}, "sites": [["Y", "3d", 0.1541, 0.3581, 0], ["Y", "3d", 0.3632, 0.2098, 0.5124], ["Mn", "1a", 0, 0, 0.328], ["Sn", "1b", "1/3", "2/3", 0.4386], ["Sn", "1c", "2/3", "1/3", 0.9504], ["S", "1b", "1/3", "2/3", 0.8204], ["S", "1c", "2/3", "1/3", 0.3305], ["S", "3d", 0.1105, 0.2503, 0.5842], ["S", "3d", 0.0819, 0.5596, 0.2591], ["S", "3d", 0.2498, 0.1375, 0.1055], ["S", "3d", 0.5199, 0.0817, 0.7702]], "relaxed_in": "r²SCAN", "starting_structure": "a guess, made by putting other elements into a known structure and scaling its cell"}, "values": {"mean_charges_e": {"Y": 2.06, "Mn": 1.22, "Sn": 1.62, "S": -1.2}, "charges_of_unlike_sites_e": {"S1": -1.12, "S2": -1.11, "S3": -1.33, "S4": -1.11, "S5": -1.31, "S6": -1.11}, "mean_basin_volumes_Å3": {"Y": 14.7, "Mn": 11.0, "Sn": 16.2, "S": 26.8}}, "ground_state": {"method": "r²SCAN", "program": "our DFT code", "energy_above_hull_meV_per_atom": 29, "magnetic_order": "antiferromagnetic"}, "notes_on_the_results": {"notes": ["The remaining notes are on the crystal's structure and ground state.", "The crystal's relaxation moved far from the starting structure.", "Without a U, the gap in r²SCAN of a compound with moments on an open d shell can be several times too narrow."]}, "run_times": {"this_property": ["Our DFT code, r²SCAN single point with Bader charges (46 atoms, 48 k-points, spin-polarised): 77 s on 16 vCPUs (AMD EPYC)."]}}